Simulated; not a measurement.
{"subject": "Diffusion of Ti along the Σ5 (210)[001] symmetric tilt boundary of Rh (fcc)", "series": ["Solutes and the host's own atoms diffusing along the Σ5 (210)[001] symmetric tilt boundary of Rh (fcc), in which the moving element changes", "Diffusion of Ti along grain boundaries of Rh (fcc), in which the boundary changes", "Diffusion of Ti along the Σ5 (210)[001] symmetric tilt boundary of metals, in which the host changes"], "method": "Plane-wave PAW r²SCAN, at a cutoff of 450 eV, with no spin–orbit coupling, zero-point energy, tunnelling or entropy. The periodic cell has 150 sites and one defect, 8.5 Å from its images. Its size is fixed, as are the atoms at its second boundary, 13.1 Å away. The perfect crystal's cell has 108 sites, and meshes that are about as dense. A learned potential proposed the defect's forms and the hops between them, some of several atoms at once, within about 4.5 Å of the boundary. An optimiser of ours then relaxed on r²SCAN's forces the forms that might be lowest, and the forms and saddles of the lowest routes, aiming at 0.03 eV/Å, on 5 k-points and with a Gaussian smearing of 0.25 eV. Those runs had no spin. It passed by those of the host's hops that the potential, corrected by the case's DFT results, put about 0.3 eV or more under their route's top. Hops in which atoms pass from site to site in a ring round the cell were left out. Each relaxed hop was traced from end to end, in steps that move no atom by more than about 1 Å, so a short one may have no points but its ends and its top. No frequencies were calculated. Each energy is a single point on 25 k-points, with a search for lower electronic states, extrapolated from a smearing of 0.15 eV. There the program solves a few k-points and interpolates to the rest, and the search's trials take a coarser mesh. The other methods are such single points on r²SCAN's deciding structures, on 25 k-points, scaled to their own volume of Rh: PBEsol (360 eV, lengths × 0.9943) and RPBE (360 eV, lengths × 1.0142). Lengths, charges and moments are r²SCAN's. A route is a chain of hops that carries Ti on without end, at least partly along the named direction, and its migration barrier is its highest point over that defect's lowest form. A guest and its vacancy or extra atom travel together, within about half the cell's width, so routes on which they part are left out. Each activation energy counts from the lowest state in its own cell, so where the boundary binds the mover it can have a higher one than the crystal and still carry more. An activation energy adds the cost of forming that defect from the lowest state of Ti in the same cell, with the host's atoms taken from or given to the perfect crystal.", "known_errors": "In random cases without a gap, a second search, twice as hard and on another potential, changed the easiest direction's value by 0.03 eV on average (2% of the mean value), and by over 0.1 eV in 4 of 32, and the other direction's by 0.02 eV on average (1% of the mean value), and by over 0.1 eV in 3 of 32. In tests, mostly of metals' grain boundaries, a new search in a cell of about twice the area changed the easiest direction's value by 0.15 eV on average (8% of the mean value), and by over 0.1 eV in 7 of 12, and the other direction's by 0.13 eV on average (6% of the mean value), and by over 0.1 eV in 3 of 11. One ordered boundary or interface at 0 K isn't a real one, which is more disordered and has many routes.", "lab_check": "This sort missed its lab check, of activation energies in metals. Differences between guests in one metal were off by 0.41 eV, or 148% of their measured size. Differences between metals' self-diffusion were off by 0.50 eV, or 54% of their measured size. Most guests' measurements are of the triple product, which includes segregation, and were compared with the route's top over the guest in the perfect crystal. The median of three of our higher-energy boundaries stood for a polycrystal. Each was taken in its easiest direction, though a real polycrystal needs the harder ones too.", "clean_boundary": {"method": "r²SCAN", "crystal": "fcc", "sigma": 5, "disorientation_deg": 36.87, "energy_J_m2": 1.457, "excess_volume_A": 0.38, "work_of_separation_J_m2": 4.15, "roomiest_hole_radius_A": 2.2, "roomiest_hole_radius_in_the_bulk_A": 1.9, "repeat_in_coincidence_cells": 1, "found_by": "A search of 1,798 trials on interatomic potentials, ranked by the learned PET-MAD, varied the grains' slide, the boundary's number of atoms and its repeat, at the crystal's composition. r²SCAN relaxed the lowest candidates, and this is the lowest of those that ended soundly, or the simplest that ties with it."}, "in_the_perfect_crystal": [{"defect": "Ti on a site", "searched": {"PET-MAD": {"starts": 5, "forms": 1}, "r²SCAN": {"forms": 1}}, "forms": [{"form": "A", "Ti": {"neighbours_A": {"Rh": [2.67, 2.67, 2.67, 2.67, 2.67, 2.67, 2.67, 2.68, 2.68, 2.68, 2.68, 2.68]}, "next_atom_beyond_those_A": 3.79, "Voronoi_volume_A3": 13.5, "from_the_nearest_Rh_site_A": 0.0, "Bader_charge_e": 1.55}, "over_the_lowest_form_eV": {"r²SCAN": 0.0}}], "lowest_form_over_the_lowest_state_of_Ti_here_eV": {"r²SCAN": 0.0, "PBEsol": 0.0, "RPBE": 0.0}}, {"defect": "Ti in place of Rh, with one Rh vacancy", "searched": {"PET-MAD": {"starts": 20, "forms": 6, "paths": 15}, "r²SCAN": {"forms": 5, "paths": 3, "further_tops_looked_at": 3}}, "forms": [{"form": "A", "Ti": {"neighbours_A": {"Rh": [2.65, 2.65, 2.65, 2.65, 2.68, 2.68, 2.68, 2.69, 2.7, 2.7, 2.7, 2.74]}, "next_atom_beyond_those_A": 3.75, "Voronoi_volume_A3": 13.6, "from_the_nearest_Rh_site_A": 0.05, "Bader_charge_e": 1.56}, "emptiest_Rh_site_before_it_was_emptied": {"neighbours_A": {"Rh": [2.69, 2.69, 2.69, 2.69, 2.69, 2.69, 2.69, 2.69, 2.69, 2.69, 2.69, 2.69]}, "next_atom_beyond_those_A": 3.8, "Voronoi_volume_A3": 13.7}, "nearest_atom_to_that_site_now_A": 2.64, "Ti_to_that_A": 5.32, "over_the_lowest_form_eV": {"r²SCAN": 0.0}}, {"form": "B", "Ti": {"neighbours_A": {"Rh": [2.67, 2.68, 2.68, 2.68, 2.68, 2.68, 2.68, 2.68, 2.68, 2.68, 2.68, 2.68]}, "next_atom_beyond_those_A": 3.79, "Voronoi_volume_A3": 13.6, "from_the_nearest_Rh_site_A": 0.0, "Bader_charge_e": 1.56}, "emptiest_Rh_site_before_it_was_emptied": {"neighbours_A": {"Rh": [2.69, 2.69, 2.69, 2.69, 2.69, 2.69, 2.69, 2.69, 2.69, 2.69, 2.69, 2.69]}, "next_atom_beyond_those_A": 3.8, "Voronoi_volume_A3": 13.7}, "nearest_atom_to_that_site_now_A": 2.63, "Ti_to_that_A": 7.11, "over_the_lowest_form_eV": {"r²SCAN": 0.05}}, {"form": "C", "Ti": {"neighbours_A": {"Rh": [2.61, 2.62, 2.62, 2.62, 2.67, 2.67, 2.72, 2.72, 2.72, 2.72, 2.76]}, "next_atom_beyond_those_A": 3.69, "Voronoi_volume_A3": 14.6, "from_the_nearest_Rh_site_A": 0.1, "Bader_charge_e": 1.55}, "emptiest_Rh_site_before_it_was_emptied": {"neighbours_A": {"Rh": [2.69, 2.69, 2.69, 2.69, 2.69, 2.69, 2.69, 2.69, 2.69, 2.69, 2.69, 2.69]}, "next_atom_beyond_those_A": 3.8, "Voronoi_volume_A3": 13.7}, "nearest_atom_to_that_site_now_A": 2.59, "Ti_to_that_A": 2.59, "over_the_lowest_form_eV": {"r²SCAN": 0.17}}], "lowest_form_over_the_lowest_state_of_Ti_here_eV": {"r²SCAN": 1.72, "PBEsol": 1.97, "RPBE": 1.62}, "main_hops": [{"hop": 1, "between_forms": ["C", "C"], "atoms_that_move_A": [["Ti", 2.49]], "Ti_at_the_top": {"neighbours_A": {"Rh": [2.4, 2.41, 2.41, 2.41]}, "next_atom_beyond_those_A": 2.93, "Voronoi_volume_A3": 16.9, "Bader_charge_e": 1.55}, "top_over_its_two_ends_eV": {"r²SCAN": [1.1, 1.1]}, "top_over_the_lowest_form_eV": {"r²SCAN": 1.27}}, {"hop": 2, "between_forms": ["C", "C"], "atoms_that_move_A": [["Rh", 2.62]], "Rh_at_the_top": {"neighbours_A": {"Ti": [2.34], "Rh": [2.47, 2.49, 2.57, 2.81, 2.82, 3.02, 3.02]}, "next_atom_beyond_those_A": 3.42, "Voronoi_volume_A3": 17.2, "Bader_charge_e": -0.13}, "top_over_its_two_ends_eV": {"r²SCAN": [1.83, 1.83]}, "top_over_the_lowest_form_eV": {"r²SCAN": 2.0}}], "lowest_route_in_any_direction": {"hops_in_a_repeat": 4, "repeat_A": 2.69, "highest_hop": 2, "migration_barrier_eV": {"r²SCAN": 2.0, "PBEsol": 2.11, "RPBE": 1.84}}}, {"defect": "Ti as an interstitial, or on a site beside an interstitial Rh atom", "not_calculated": "The learned potential put this defect's forms, and any routes that it found, over 1 eV above another's."}], "at_the_boundary": [{"defect": "Ti on a site", "searched": {"PET-MAD": {"starts": 27, "forms": 11}, "r²SCAN": {"forms": 8}}, "forms": [{"form": "A", "Ti": {"height_A": 2.62, "neighbours_A": {"Rh": [2.55, 2.55, 2.66, 2.66, 2.66, 2.7, 2.71, 2.72, 2.73, 2.74, 2.75, 2.8]}, "next_atom_beyond_those_A": 3.67, "Voronoi_volume_A3": 13.7, "from_the_nearest_Rh_site_A": 0.08, "Bader_charge_e": 1.55}, "over_the_lowest_form_eV": {"r²SCAN": 0.0}}, {"form": "B", "Ti": {"height_A": 1.62, "neighbours_A": {"Rh": [2.57, 2.63, 2.63, 2.66, 2.67, 2.73, 2.73, 2.76, 2.84, 2.84, 2.86]}, "next_atom_beyond_those_A": 3.45, "Voronoi_volume_A3": 15.1, "from_the_nearest_Rh_site_A": 0.16, "Bader_charge_e": 1.56}, "over_the_lowest_form_eV": {"r²SCAN": 0.06}}, {"form": "C", "Ti": {"height_A": 1.72, "neighbours_A": {"Rh": [2.59, 2.63, 2.63, 2.67, 2.67, 2.73, 2.73, 2.75, 2.83, 2.83, 2.85]}, "next_atom_beyond_those_A": 3.46, "Voronoi_volume_A3": 15.1, "from_the_nearest_Rh_site_A": 0.15, "Bader_charge_e": 1.56}, "over_the_lowest_form_eV": {"r²SCAN": 0.08}}], "lowest_form_over_the_lowest_state_of_Ti_here_eV": {"r²SCAN": 0.0, "PBEsol": 0.0, "RPBE": 0.0}}, {"defect": "Ti in place of Rh, with one Rh vacancy", "searched": {"PET-MAD": {"starts": 252, "forms": 230, "paths": 630}, "r²SCAN": {"forms": 28, "paths": 17, "further_tops_looked_at": 18}}, "forms": [{"form": "A", "Ti": {"height_A": 0.53, "neighbours_A": {"Rh": [2.63, 2.63, 2.67, 2.78, 2.78, 2.78, 2.86, 2.86, 3.05]}, "next_atom_beyond_those_A": 3.38, "Voronoi_volume_A3": 18.0, "from_the_nearest_Rh_site_A": 0.62, "Bader_charge_e": 1.57}, "emptiest_Rh_site_before_it_was_emptied": {"height_A": 1.22, "neighbours_A": {"Rh": [2.37, 2.59, 2.59, 2.6, 2.61, 2.64, 2.64, 2.79, 2.83, 2.83]}, "next_atom_beyond_those_A": 3.64, "Voronoi_volume_A3": 14.4}, "nearest_atom_to_that_site_now_A": 1.75, "Ti_to_that_A": 1.75, "over_the_lowest_form_eV": {"r²SCAN": 0.0}}, {"form": "B", "Ti": {"height_A": 4.39, "neighbours_A": {"Rh": [2.6, 2.66, 2.66, 2.67, 2.67, 2.67, 2.7, 2.7, 2.71, 2.72, 2.73, 2.77]}, "next_atom_beyond_those_A": 3.57, "Voronoi_volume_A3": 13.7, "from_the_nearest_Rh_site_A": 0.09, "Bader_charge_e": 1.57}, "emptiest_Rh_site_before_it_was_emptied": {"height_A": 1.22, "neighbours_A": {"Rh": [2.37, 2.59, 2.59, 2.6, 2.61, 2.64, 2.64, 2.79, 2.83, 2.83]}, "next_atom_beyond_those_A": 3.64, "Voronoi_volume_A3": 14.4}, "nearest_atom_to_that_site_now_A": 2.09, "Ti_to_that_A": 5.19, "over_the_lowest_form_eV": {"r²SCAN": 0.07}}, {"form": "C", "Ti": {"height_A": 1.4, "neighbours_A": {"Rh": [2.53, 2.62, 2.65, 2.69, 2.69, 2.77, 2.77, 2.99, 3.07, 3.1, 3.16]}, "next_atom_beyond_those_A": 3.26, "Voronoi_volume_A3": 16.6, "from_the_nearest_Rh_site_A": 0.45, "Bader_charge_e": 1.57}, "emptiest_Rh_site_before_it_was_emptied": {"height_A": 1.15, "neighbours_A": {"Rh": [2.37, 2.58, 2.58, 2.6, 2.6, 2.65, 2.65, 2.78, 2.78, 2.85]}, "next_atom_beyond_those_A": 3.63, "Voronoi_volume_A3": 14.3}, "nearest_atom_to_that_site_now_A": 2.08, "Ti_to_that_A": 2.37, "over_the_lowest_form_eV": {"r²SCAN": 0.08}}, {"form": "D", "Ti": {"height_A": 1.52, "neighbours_A": {"Rh": [2.53, 2.63, 2.65, 2.68, 2.68, 2.75, 2.76, 2.96, 3.03, 3.05, 3.2]}, "next_atom_beyond_those_A": 3.34, "Voronoi_volume_A3": 16.5, "from_the_nearest_Rh_site_A": 0.41, "Bader_charge_e": 1.57}, "emptiest_Rh_site_before_it_was_emptied": {"height_A": 1.22, "neighbours_A": {"Rh": [2.37, 2.59, 2.59, 2.6, 2.61, 2.64, 2.64, 2.79, 2.83, 2.83]}, "next_atom_beyond_those_A": 3.64, "Voronoi_volume_A3": 14.4}, "nearest_atom_to_that_site_now_A": 2.07, "Ti_to_that_A": 2.37, "over_the_lowest_form_eV": {"r²SCAN": 0.12}}, {"form": "E", "Ti": {"height_A": 1.12, "neighbours_A": {"Rh": [2.29, 2.55, 2.56, 2.57, 2.59, 2.63, 2.69, 2.76, 2.85, 2.86]}, "next_atom_beyond_those_A": 3.64, "Voronoi_volume_A3": 14.0, "from_the_nearest_Rh_site_A": 0.11, "Bader_charge_e": 1.5}, "emptiest_Rh_site_before_it_was_emptied": {"height_A": 1.15, "neighbours_A": {"Rh": [2.37, 2.58, 2.58, 2.6, 2.6, 2.65, 2.65, 2.78, 2.78, 2.85]}, "next_atom_beyond_those_A": 3.63, "Voronoi_volume_A3": 14.3}, "nearest_atom_to_that_site_now_A": 2.09, "Ti_to_that_A": 4.56, "over_the_lowest_form_eV": {"r²SCAN": 0.23}}, {"form": "F", "Ti": {"height_A": 1.71, "neighbours_A": {"Rh": [2.56, 2.61, 2.65, 2.66, 2.66, 2.73, 2.75, 2.76, 2.82, 2.82, 2.83]}, "next_atom_beyond_those_A": 3.45, "Voronoi_volume_A3": 15.0, "from_the_nearest_Rh_site_A": 0.16, "Bader_charge_e": 1.55}, "emptiest_Rh_site_before_it_was_emptied": {"height_A": 1.22, "neighbours_A": {"Rh": [2.37, 2.59, 2.59, 2.6, 2.61, 2.64, 2.64, 2.79, 2.83, 2.83]}, "next_atom_beyond_those_A": 3.64, "Voronoi_volume_A3": 14.4}, "nearest_atom_to_that_site_now_A": 2.09, "Ti_to_that_A": 4.6, "over_the_lowest_form_eV": {"r²SCAN": 0.31}}, {"form": "G", "Ti": {"height_A": 1.47, "neighbours_A": {"Rh": [2.56, 2.63, 2.65, 2.66, 2.74, 2.77, 2.79, 2.79, 2.9, 2.97, 2.99]}, "next_atom_beyond_those_A": 3.27, "Voronoi_volume_A3": 15.7, "from_the_nearest_Rh_site_A": 0.34, "Bader_charge_e": 1.57}, "emptiest_Rh_site_before_it_was_emptied": {"height_A": 1.15, "neighbours_A": {"Rh": [2.37, 2.58, 2.58, 2.6, 2.6, 2.65, 2.65, 2.78, 2.78, 2.85]}, "next_atom_beyond_those_A": 3.63, "Voronoi_volume_A3": 14.3}, "nearest_atom_to_that_site_now_A": 1.93, "Ti_to_that_A": 4.57, "host_atoms_well_off_their_sites": 1, "over_the_lowest_form_eV": {"r²SCAN": 0.54}}, {"form": "H", "Ti": {"height_A": 1.48, "neighbours_A": {"Rh": [2.57, 2.6, 2.65, 2.66, 2.75, 2.75, 2.81, 2.82, 2.84, 2.98, 2.99]}, "next_atom_beyond_those_A": 3.29, "Voronoi_volume_A3": 15.7, "from_the_nearest_Rh_site_A": 0.32, "Bader_charge_e": 1.57}, "emptiest_Rh_site_before_it_was_emptied": {"height_A": 1.79, "neighbours_A": {"Rh": [2.6, 2.65, 2.65, 2.71, 2.71, 2.71, 2.73, 2.74, 2.74, 2.77, 2.77]}, "next_atom_beyond_those_A": 3.66, "Voronoi_volume_A3": 15.0}, "nearest_atom_to_that_site_now_A": 2.21, "Ti_to_that_A": 4.57, "over_the_lowest_form_eV": {"r²SCAN": 0.77}}, {"form": "I", "Ti": {"height_A": 1.09, "neighbours_A": {"Rh": [2.33, 2.59, 2.59, 2.63, 2.64, 2.64, 2.7, 2.75, 2.94, 2.94]}, "next_atom_beyond_those_A": 3.66, "Voronoi_volume_A3": 14.8, "from_the_nearest_Rh_site_A": 0.22, "Bader_charge_e": 1.52}, "emptiest_Rh_site_before_it_was_emptied": {"height_A": 1.79, "neighbours_A": {"Rh": [2.6, 2.65, 2.65, 2.71, 2.71, 2.71, 2.73, 2.74, 2.74, 2.77, 2.77]}, "next_atom_beyond_those_A": 3.66, "Voronoi_volume_A3": 15.0}, "nearest_atom_to_that_site_now_A": 2.3, "Ti_to_that_A": 3.99, "over_the_lowest_form_eV": {"r²SCAN": 0.77}}], "lowest_form_over_the_lowest_state_of_Ti_here_eV": {"r²SCAN": 1.04, "PBEsol": 1.02, "RPBE": 0.93}, "main_hops": [{"hop": 1, "between_forms": ["C", "E"], "atoms_that_move_A": [["Rh", 2.47], ["Ti", 2.31]], "Ti_at_the_top": {"height_A": 1.13, "neighbours_A": {"Rh": [2.43, 2.44, 2.48, 2.52, 2.59, 2.8, 2.91, 2.95]}, "next_atom_beyond_those_A": 3.22, "Voronoi_volume_A3": 15.6, "Bader_charge_e": 1.53}, "top_over_its_two_ends_eV": {"r²SCAN": [1.01, 0.86]}, "top_over_the_lowest_form_eV": {"r²SCAN": 1.09}}, {"hop": 2, "between_forms": ["one that isn't listed", "E"], "atoms_that_move_A": [["Rh", 2.61]], "Rh_at_the_top": {"height_A": 1.14, "neighbours_A": {"Rh": [2.43, 2.5, 2.53, 2.6, 2.78, 2.8]}, "next_atom_beyond_those_A": 3.14, "Voronoi_volume_A3": 17.8, "Bader_charge_e": 0.02}, "top_over_the_lowest_form_eV": {"r²SCAN": 1.1}}, {"hop": 3, "between_forms": ["G", "H"], "atoms_that_move_A": [["Rh", 1.94]], "Rh_at_the_top": {"height_A": 1.17, "neighbours_A": {"Rh": [2.44, 2.52, 2.53, 2.62, 2.72, 2.72]}, "next_atom_beyond_those_A": 3.06, "Voronoi_volume_A3": 17.5, "Bader_charge_e": 0.02}, "top_over_its_two_ends_eV": {"r²SCAN": [0.62, 0.4]}, "top_over_the_lowest_form_eV": {"r²SCAN": 1.17}}, {"hop": 4, "between_forms": ["G", "C"], "atoms_that_move_A": [["Rh", 2.18], ["Rh", 1.95]], "Rh_at_the_top": {"height_A": 1.33, "neighbours_A": {"Rh": [2.47, 2.49, 2.5, 2.54, 2.6, 2.66]}, "next_atom_beyond_those_A": 2.96, "Voronoi_volume_A3": 15.9, "Bader_charge_e": -0.01}, "top_over_its_two_ends_eV": {"r²SCAN": [0.63, 1.09]}, "top_over_the_lowest_form_eV": {"r²SCAN": 1.17}}, {"hop": 5, "between_forms": ["A", "I"], "atoms_that_move_A": [["Rh", 2.25], ["Ti", 1.64]], "Ti_at_the_top": {"height_A": 0.85, "neighbours_A": {"Rh": [2.34, 2.59, 2.59, 2.61, 2.8, 2.8, 2.8, 2.81, 3.1, 3.1]}, "next_atom_beyond_those_A": 3.46, "Voronoi_volume_A3": 16.1, "Bader_charge_e": 1.56}, "top_over_its_two_ends_eV": {"r²SCAN": [1.18, 0.41]}, "top_over_the_lowest_form_eV": {"r²SCAN": 1.18}}, {"hop": 6, "between_forms": ["one that isn't listed", "one that isn't listed"], "atoms_that_move_A": [["Rh", 1.94]], "Rh_at_the_top": {"height_A": 1.24, "neighbours_A": {"Rh": [2.43, 2.52, 2.53, 2.6, 2.73, 2.74]}, "next_atom_beyond_those_A": 3.09, "Voronoi_volume_A3": 17.5, "Bader_charge_e": 0.02}, "top_over_the_lowest_form_eV": {"r²SCAN": 1.23}}, {"hop": 7, "between_forms": ["one that isn't listed", "one that isn't listed"], "atoms_that_move_A": [["Rh", 2.25]], "Rh_at_the_top": {"height_A": 1.77, "neighbours_A": {"Rh": [2.44, 2.47, 2.53, 2.53, 2.64, 2.81, 2.94, 3.0]}, "next_atom_beyond_those_A": 3.38, "Voronoi_volume_A3": 16.6, "Bader_charge_e": 0.03}, "top_over_the_lowest_form_eV": {"r²SCAN": 1.26}}, {"hop": 8, "between_forms": ["F", "D"], "atoms_that_move_A": [["Rh", 2.57], ["Rh", 2.55]], "Rh_at_the_top": {"height_A": 1.17, "neighbours_A": {"Rh": [2.45, 2.46, 2.48, 2.58, 2.65, 2.72, 2.91], "Ti": [2.91]}, "next_atom_beyond_those_A": 3.2, "Voronoi_volume_A3": 15.6, "Bader_charge_e": -0.08}, "top_over_its_two_ends_eV": {"r²SCAN": [0.98, 1.17]}, "top_over_the_lowest_form_eV": {"r²SCAN": 1.3}}], "lowest_route_along_[001]": {"hops_in_a_repeat": 10, "repeat_A": {"[001]": 3.8, "[1-20]": 0.0}, "highest_hop": 4, "migration_barrier_eV": {"r²SCAN": 1.17, "PBEsol": 1.28, "RPBE": 1.05}}, "lowest_route_along_[1-20]": {"hops_in_a_repeat": 13, "repeat_A": {"[001]": 1.9, "[1-20]": 4.25}, "highest_hop": 8, "migration_barrier_eV": {"r²SCAN": 1.3, "PBEsol": 1.46, "RPBE": 1.2}}}, {"defect": "Ti as an interstitial, or on a site beside an interstitial Rh atom", "searched": {"PET-MAD": {"starts": 153, "forms": 25, "paths": 301}, "r²SCAN": {"forms": 14, "paths": 4, "further_tops_looked_at": 7}}, "forms": [{"form": "A", "Ti": {"height_A": 2.1, "neighbours_A": {"Rh": [2.29, 2.49, 2.55, 2.55, 2.56, 2.61, 2.61, 2.76, 2.96, 2.96, 3.05, 3.05]}, "next_atom_beyond_those_A": 3.6, "Voronoi_volume_A3": 13.4, "from_the_nearest_Rh_site_A": 0.32, "Bader_charge_e": 1.52}, "Rh_atom_farthest_off_a_site": {"height_A": 0.04, "neighbours_A": {"Ti": [2.29], "Rh": [2.41, 2.52, 2.52, 2.52, 2.52, 2.58, 2.69, 2.69]}, "next_atom_beyond_those_A": 3.16, "Voronoi_volume_A3": 12.6, "from_the_nearest_Rh_site_A": 1.97}, "Ti_to_that_A": 2.29, "host_atoms_well_off_their_sites": 1, "over_the_lowest_form_eV": {"r²SCAN": 0.0}}, {"form": "B", "Ti": {"height_A": 2.66, "neighbours_A": {"Rh": [2.65, 2.65, 2.67, 2.7, 2.7, 2.73, 2.73, 2.74, 2.76, 2.76, 2.8, 2.93, 2.97]}, "next_atom_beyond_those_A": 3.67, "Voronoi_volume_A3": 14.2, "from_the_nearest_Rh_site_A": 0.11, "Bader_charge_e": 1.57}, "Rh_atom_farthest_off_a_site": {"height_A": 0.1, "neighbours_A": {"Rh": [2.37, 2.39, 2.49, 2.49, 2.52, 2.52, 2.58, 2.71, 2.71], "Ti": [2.97]}, "next_atom_beyond_those_A": 3.28, "Voronoi_volume_A3": 12.6, "from_the_nearest_Rh_site_A": 2.05}, "Ti_to_that_A": 2.97, "host_atoms_well_off_their_sites": 1, "over_the_lowest_form_eV": {"r²SCAN": 0.05}}, {"form": "C", "Ti": {"height_A": 1.2, "neighbours_A": {"Rh": [2.4, 2.44, 2.46, 2.49, 2.64, 2.65, 2.73, 2.76, 2.77]}, "next_atom_beyond_those_A": 3.05, "Voronoi_volume_A3": 13.9, "from_the_nearest_Rh_site_A": 0.29, "Bader_charge_e": 1.52}, "Rh_atom_farthest_off_a_site": {"height_A": 0.17, "neighbours_A": {"Rh": [2.35, 2.41, 2.49, 2.54, 2.55, 2.56, 2.73, 2.76, 2.87], "Ti": [2.46]}, "next_atom_beyond_those_A": 3.32, "Voronoi_volume_A3": 12.6, "from_the_nearest_Rh_site_A": 2.02}, "Ti_to_that_A": 2.46, "host_atoms_well_off_their_sites": 1, "over_the_lowest_form_eV": {"r²SCAN": 0.07}}, {"form": "D", "Ti": {"height_A": 1.13, "neighbours_A": {"Rh": [2.39, 2.45, 2.47, 2.51, 2.63, 2.64, 2.71, 2.73, 2.82, 3.02, 3.11]}, "next_atom_beyond_those_A": 3.52, "Voronoi_volume_A3": 13.9, "from_the_nearest_Rh_site_A": 0.26, "Bader_charge_e": 1.52}, "Rh_atom_farthest_off_a_site": {"height_A": 0.05, "neighbours_A": {"Rh": [2.35, 2.4, 2.5, 2.52, 2.53, 2.56, 2.72, 2.74, 2.95], "Ti": [2.47]}, "next_atom_beyond_those_A": 3.25, "Voronoi_volume_A3": 12.6, "from_the_nearest_Rh_site_A": 2.01}, "Ti_to_that_A": 2.47, "host_atoms_well_off_their_sites": 1, "over_the_lowest_form_eV": {"r²SCAN": 0.15}}, {"form": "E", "Ti": {"height_A": 0.17, "neighbours_A": {"Rh": [2.29, 2.38, 2.44, 2.45, 2.45, 2.52, 2.52, 2.78, 2.79, 2.89]}, "next_atom_beyond_those_A": 3.26, "Voronoi_volume_A3": 12.1, "from_the_nearest_Rh_site_A": 2.06, "Bader_charge_e": 1.44}, "over_the_lowest_form_eV": {"r²SCAN": 0.16}}, {"form": "F", "Ti": {"height_A": 0.03, "neighbours_A": {"Rh": [2.72, 2.74, 2.75, 2.75, 2.79, 2.8, 2.82, 2.87, 2.9, 2.91, 2.95, 2.97, 2.99]}, "next_atom_beyond_those_A": 3.68, "Voronoi_volume_A3": 16.3, "from_the_nearest_Rh_site_A": 0.08, "Bader_charge_e": 1.56}, "Rh_atom_farthest_off_a_site": {"height_A": 0.09, "neighbours_A": {"Rh": [2.37, 2.39, 2.48, 2.49, 2.5, 2.52, 2.56, 2.72], "Ti": [2.75]}, "next_atom_beyond_those_A": 3.03, "Voronoi_volume_A3": 12.6, "from_the_nearest_Rh_site_A": 2.08}, "Ti_to_that_A": 2.75, "host_atoms_well_off_their_sites": 1, "over_the_lowest_form_eV": {"r²SCAN": 0.44}}], "lowest_form_over_the_lowest_state_of_Ti_here_eV": {"r²SCAN": 1.06, "PBEsol": 1.09, "RPBE": 0.95}, "main_hops": [{"hop": 1, "between_forms": ["E", "D"], "atoms_that_move_A": [["Rh", 2.27], ["Ti", 2.18]], "Ti_at_the_top": {"height_A": 0.51, "neighbours_A": {"Rh": [2.29, 2.43, 2.44, 2.5, 2.53, 2.64, 2.73, 2.74]}, "next_atom_beyond_those_A": 3.06, "Voronoi_volume_A3": 13.6, "Bader_charge_e": 1.47}, "top_over_its_two_ends_eV": {"r²SCAN": [0.78, 0.79]}, "top_over_the_lowest_form_eV": {"r²SCAN": 0.94}}, {"hop": 2, "between_forms": ["E", "F"], "atoms_that_move_A": [["Rh", 2.58], ["Ti", 2.28]], "Ti_at_the_top": {"height_A": 0.05, "neighbours_A": {"Rh": [2.29, 2.41, 2.41, 2.62, 2.62, 2.76, 2.78]}, "next_atom_beyond_those_A": 3.02, "Voronoi_volume_A3": 14.6, "Bader_charge_e": 1.5}, "top_over_its_two_ends_eV": {"r²SCAN": [1.09, 0.81]}, "top_over_the_lowest_form_eV": {"r²SCAN": 1.25}}], "lowest_route_along_[001]": {"hops_in_a_repeat": 3, "repeat_A": {"[001]": 3.8, "[1-20]": 0.0}, "highest_hop": 1, "migration_barrier_eV": {"r²SCAN": 0.94, "PBEsol": 0.98, "RPBE": 0.88}}, "lowest_route_along_[1-20]": {"hops_in_a_repeat": 2, "repeat_A": {"[001]": 1.9, "[1-20]": 4.25}, "highest_hop": 2, "migration_barrier_eV": {"r²SCAN": 1.25, "PBEsol": 1.3, "RPBE": 1.13}}}], "result": {"in the perfect crystal": {"carried_in_r²SCAN_by": "Ti in place of Rh, with one Rh vacancy", "activation_energy_eV": {"r²SCAN": 3.72, "PBEsol": 4.07, "RPBE": 3.46}}, "along [001]": {"carried_in_r²SCAN_by": "Ti as an interstitial, or on a site beside an interstitial Rh atom", "activation_energy_eV": {"r²SCAN": 2.0, "PBEsol": 2.07, "RPBE": 1.83}}, "along [1-20]": {"carried_in_r²SCAN_by": "Ti as an interstitial, or on a site beside an interstitial Rh atom", "activation_energy_eV": {"r²SCAN": 2.31, "PBEsol": 2.39, "RPBE": 2.07}}, "segregation_energy_eV_negative_if_bound": {"r²SCAN": -0.07, "PBEsol": -0.08, "RPBE": -0.06}, "easiest_top_over_the_lowest_state_in_the_perfect_crystal_eV": {"r²SCAN": 1.93, "PBEsol": 1.99, "RPBE": 1.76}, "easiest_direction_less_the_perfect_crystal_eV": {"r²SCAN": -1.72, "PBEsol": -2.01, "RPBE": -1.63}, "agreement": "The methods agree on the sign. In r²SCAN, PBEsol and RPBE the activation energy is lower along the boundary. They span 0.38 eV, or 19% of the largest.", "with_the_segregation_energy_counted": {"about": "That difference plus the segregation energy is the change in the activation energy of the flux of Ti, while it's dilute and in equilibrium with the perfect crystal. A strongly bound one soon fills its sites, and then gains less.", "easiest_direction_less_the_perfect_crystal_eV": {"r²SCAN": -1.79, "PBEsol": -2.09, "RPBE": -1.69}, "agreement": "The methods agree on the sign. In r²SCAN, PBEsol and RPBE that flux has a lower activation energy along the boundary. They span 0.40 eV, or 19% of the largest."}, "log10_rates": {"about": "The common logarithm of (kT/h) exp(−E/kT), per second, with that activation energy as E. The prefactor is assumed, and entropies and correlation are left out, so it may be off by a few powers of ten.", "at_100_C": {"easiest direction": {"r²SCAN": -14.1, "PBEsol": -15.1, "RPBE": -11.8, "spread": 3.3}, "perfect crystal": {"r²SCAN": -37.4, "PBEsol": -42.1, "RPBE": -33.8, "spread": 8.3}}, "at_400_C": {"easiest direction": {"r²SCAN": -1.8, "PBEsol": -2.4, "RPBE": -0.6, "spread": 1.8}, "perfect crystal": {"r²SCAN": -14.7, "PBEsol": -17.3, "RPBE": -12.8, "spread": 4.5}}}}, "structures": {"of": "Ti as an interstitial, or on a site beside an interstitial Rh atom, at the boundary, relaxed in r²SCAN", "cell_A": [[9.5016, -4.2492, 0.0], [0.0, 8.4984, 0.0], [0.0, 0.0, 26.248]], "boundary_at_z_A": 13.12, "symbols": "Rh Rh Rh Rh Rh Rh Rh Rh Rh Rh Rh Rh Rh Rh Rh Rh Rh Rh Rh Rh Rh Rh Rh Rh Rh Rh Rh Rh Rh Rh Rh Rh Rh Rh Rh Rh Rh Rh Rh Rh Rh Rh Rh Rh Rh Rh Rh Rh Rh Rh Rh Rh Rh Rh Rh Rh Rh Rh Rh Rh Rh Rh Rh Rh Rh Rh Rh Rh Rh Rh Rh Rh Rh Rh Rh Rh Rh Rh Rh Rh Rh Rh Rh Rh Rh Rh Rh Rh Rh Rh Rh Rh Rh Rh Rh Rh Rh Rh Rh Rh Rh Rh Rh Rh Rh Rh Rh Rh Rh Rh Rh Rh Rh Rh Rh Rh Rh Rh Rh Rh Rh Rh Rh Rh Rh Rh Rh Rh Rh Rh Rh Rh Rh Rh Rh Rh Rh Rh Rh Rh Rh Rh Rh Rh Rh Rh Rh Rh Rh Rh Ti", "lowest_form_A": [[0.95, 2.61, 1.15], [2.85, 0.88, 1.79], [2.85, 0.83, 24.38], [0.95, 2.54, 25.02], [0.95, 0.02, 26.21], [4.75, 2.61, 1.15], [6.65, 0.88, 1.79], [6.65, 0.83, 24.38], [4.75, 2.54, 25.02], [4.75, 0.02, 26.21], [2.85, 6.86, 1.15], [4.75, 5.13, 1.79], [4.75, 5.08, 24.38], [2.85, 6.79, 25.02], [2.85, 4.27, 26.21], [8.55, 2.61, 1.15], [10.45, 0.88, 1.79], [10.45, 0.83, 24.38], [8.55, 2.54, 25.02], [8.55, 0.02, 26.21], [6.65, 6.86, 1.15], [8.55, 5.13, 1.79], [8.55, 5.08, 24.38], [6.65, 6.79, 25.02], [6.65, 4.27, 26.21], [-0.95, 3.44, 2.68], [0.95, 1.72, 3.55], [2.85, 0.04, 4.36], [-0.95, 2.59, 5.22], [0.95, 0.91, 6.06], [0.95, 3.46, 6.89], [2.85, 1.78, 7.76], [0.95, 0.09, 8.57], [0.95, 2.64, 9.45], [2.86, 0.92, 10.3], [-0.95, 3.46, 11.24], [0.95, 1.74, 11.89], [0.95, 4.13, 13.15], [0.95, 1.58, 14.29], [-0.97, 3.28, 14.96], [2.86, 0.77, 15.85], [0.95, 2.47, 16.73], [-0.95, 4.18, 17.53], [2.86, 1.64, 18.4], [0.95, 3.34, 19.27], [0.95, 0.8, 20.12], [-0.95, 2.49, 20.94], [0.95, 4.2, 21.8], [0.95, 1.64, 22.61], [-0.95, 3.37, 23.49], [2.85, 3.44, 2.68], [4.75, 1.72, 3.56], [6.65, 0.04, 4.36], [2.85, 2.59, 5.22], [4.75, 0.9, 6.1], [4.75, 3.46, 6.89], [6.64, 1.76, 7.77], [4.74, 0.06, 8.61], [4.74, 2.63, 9.43], [6.62, 0.9, 10.29], [2.85, 3.46, 11.24], [4.76, 1.75, 11.89], [4.78, 4.21, 13.09], [4.76, 1.59, 14.29], [2.88, 3.28, 14.96], [6.61, 0.77, 15.89], [4.78, 2.51, 16.74], [2.85, 4.18, 17.53], [6.63, 1.62, 18.43], [4.75, 3.34, 19.28], [4.74, 0.78, 20.07], [2.85, 2.49, 20.95], [4.75, 4.2, 21.81], [4.75, 1.64, 22.6], [2.85, 3.37, 23.49], [0.95, 7.69, 2.68], [2.85, 5.97, 3.57], [4.75, 4.29, 4.36], [0.95, 6.84, 5.23], [2.85, 5.15, 6.11], [2.85, 7.71, 6.88], [4.76, 6.01, 7.77], [2.84, 4.32, 8.65], [2.86, 6.88, 9.41], [4.78, 5.15, 10.29], [0.95, 7.78, 11.0], [3.0, 6.0, 11.88], [2.91, 8.55, 13.04], [2.97, 5.73, 14.3], [0.95, 6.71, 13.16], [4.79, 5.02, 15.89], [2.86, 6.73, 16.73], [0.95, 8.44, 17.6], [4.78, 5.87, 18.43], [2.85, 7.59, 19.28], [2.85, 5.03, 20.06], [0.95, 6.74, 20.94], [2.86, 8.45, 21.81], [2.85, 5.88, 22.6], [0.95, 7.62, 23.49], [6.65, 3.44, 2.68], [8.55, 1.72, 3.57], [10.45, 0.04, 4.36], [6.65, 2.59, 5.23], [8.55, 0.9, 6.11], [8.56, 3.46, 6.88], [10.45, 1.76, 7.78], [8.56, 0.07, 8.65], [8.54, 2.63, 9.41], [10.45, 0.91, 10.36], [6.63, 3.46, 11.2], [8.4, 1.76, 11.88], [8.49, 4.3, 13.04], [8.43, 1.48, 14.3], [6.66, 3.32, 14.94], [10.45, 0.76, 15.82], [8.54, 2.48, 16.73], [6.68, 4.17, 17.55], [10.45, 1.64, 18.39], [8.56, 3.34, 19.28], [8.56, 0.78, 20.06], [6.65, 2.49, 20.94], [8.55, 4.2, 21.81], [8.55, 1.64, 22.6], [6.65, 3.37, 23.49], [4.75, 7.69, 2.68], [6.65, 5.97, 3.56], [8.55, 4.29, 4.36], [4.75, 6.84, 5.23], [6.66, 5.15, 6.1], [6.65, 7.71, 6.89], [8.56, 6.02, 7.76], [6.66, 4.31, 8.61], [6.66, 6.88, 9.43], [8.54, 5.17, 10.3], [4.78, 7.71, 11.2], [6.65, 6.0, 11.89], [6.62, 8.46, 13.09], [6.64, 5.84, 14.29], [4.74, 7.57, 14.94], [8.54, 5.02, 15.85], [6.62, 6.76, 16.74], [4.73, 8.42, 17.55], [8.55, 5.89, 18.41], [6.65, 7.59, 19.28], [6.66, 5.03, 20.07], [4.75, 6.74, 20.95], [6.65, 8.45, 21.81], [6.65, 5.88, 22.6], [4.75, 7.62, 23.49], [0.95, -0.8, 15.22]], "top_of_the_easiest_route_A": [[0.95, 2.61, 1.15], [2.85, 0.88, 1.79], [2.85, 0.83, 24.38], [0.95, 2.54, 25.02], [0.95, 0.02, 26.21], [4.75, 2.61, 1.15], [6.65, 0.88, 1.79], [6.65, 0.83, 24.38], [4.75, 2.54, 25.02], [4.75, 0.02, 26.21], [2.85, 6.86, 1.15], [4.75, 5.13, 1.79], [4.75, 5.08, 24.38], [2.85, 6.79, 25.02], [2.85, 4.27, 26.21], [8.55, 2.61, 1.15], [10.45, 0.88, 1.79], [10.45, 0.83, 24.38], [8.55, 2.54, 25.02], [8.55, 0.02, 26.21], [6.65, 6.86, 1.15], [8.55, 5.13, 1.79], [8.55, 5.08, 24.38], [6.65, 6.79, 25.02], [6.65, 4.27, 26.21], [-0.95, 3.4, 2.68], [0.95, 1.66, 3.56], [2.85, -0.03, 4.36], [-0.95, 2.49, 5.22], [0.95, 0.78, 6.09], [0.95, 3.33, 6.89], [2.85, 1.61, 7.74], [0.95, -0.12, 8.61], [0.95, 2.44, 9.39], [2.92, 0.69, 10.25], [-0.92, 3.2, 11.3], [0.99, 1.38, 11.68], [0.98, 4.36, 13.16], [-0.21, 1.92, 13.7], [-1.04, 3.67, 15.08], [2.85, 0.95, 15.86], [0.94, 2.68, 16.63], [-0.95, 4.38, 17.56], [2.84, 1.81, 18.38], [0.94, 3.48, 19.25], [0.95, 0.91, 20.04], [-0.95, 2.59, 20.93], [0.95, 4.27, 21.79], [0.95, 1.69, 22.59], [-0.95, 3.4, 23.48], [2.85, 3.41, 2.68], [4.75, 1.66, 3.56], [6.66, -0.04, 4.36], [2.85, 2.5, 5.22], [4.75, 0.78, 6.09], [4.75, 3.32, 6.88], [6.65, 1.6, 7.76], [4.78, -0.12, 8.6], [4.74, 2.44, 9.43], [6.66, 0.71, 10.31], [2.82, 3.23, 11.26], [4.74, 1.52, 11.87], [4.75, 4.22, 13.04], [4.84, 1.82, 14.26], [2.92, 3.68, 15.06], [6.62, 1.0, 15.9], [4.75, 2.7, 16.74], [2.84, 4.38, 17.57], [6.65, 1.82, 18.41], [4.74, 3.49, 19.28], [4.75, 0.91, 20.06], [2.85, 2.59, 20.93], [4.75, 4.27, 21.8], [4.75, 1.7, 22.6], [2.85, 3.4, 23.48], [0.95, 7.65, 2.69], [2.85, 5.91, 3.56], [4.75, 4.22, 4.36], [0.95, 6.74, 5.23], [2.85, 5.03, 6.09], [2.85, 7.57, 6.89], [4.76, 5.86, 7.76], [2.86, 4.14, 8.61], [2.87, 6.68, 9.43], [4.76, 4.96, 10.31], [0.96, 7.42, 11.15], [2.87, 5.73, 11.85], [2.91, 8.28, 12.87], [2.83, 6.11, 14.26], [0.93, 7.92, 14.8], [4.79, 5.27, 15.87], [2.84, 6.95, 16.71], [0.95, 8.63, 17.48], [4.74, 6.06, 18.41], [2.84, 7.74, 19.27], [2.84, 5.17, 20.07], [0.95, 6.84, 20.94], [2.85, 8.52, 21.8], [2.85, 5.94, 22.6], [0.95, 7.66, 23.49], [6.65, 3.4, 2.68], [8.55, 1.66, 3.56], [10.45, -0.03, 4.36], [6.65, 2.49, 5.22], [8.56, 0.78, 6.1], [8.55, 3.32, 6.89], [10.45, 1.6, 7.77], [8.56, -0.12, 8.64], [8.54, 2.43, 9.43], [10.45, 0.68, 10.32], [6.61, 3.24, 11.18], [8.54, 1.49, 11.85], [8.47, 3.97, 12.86], [8.52, 1.83, 14.26], [6.66, 3.54, 14.92], [10.45, 1.0, 15.84], [8.56, 2.7, 16.72], [6.63, 4.36, 17.54], [10.45, 1.82, 18.4], [8.55, 3.49, 19.27], [8.55, 0.92, 20.07], [6.65, 2.59, 20.94], [8.55, 4.27, 21.8], [8.55, 1.7, 22.6], [6.65, 3.41, 23.49], [4.75, 7.65, 2.68], [6.65, 5.91, 3.56], [8.55, 4.22, 4.36], [4.75, 6.74, 5.22], [6.65, 5.02, 6.09], [6.66, 7.57, 6.89], [8.55, 5.86, 7.74], [6.63, 4.13, 8.6], [6.68, 6.69, 9.44], [8.48, 4.93, 10.26], [4.8, 7.5, 11.18], [6.65, 5.75, 11.89], [6.63, 8.52, 13.05], [6.6, 6.09, 14.26], [4.74, 7.77, 14.92], [8.51, 5.2, 15.91], [6.63, 6.95, 16.75], [4.75, 8.62, 17.54], [8.55, 6.05, 18.39], [6.65, 7.74, 19.28], [6.65, 5.16, 20.06], [4.74, 6.84, 20.94], [6.65, 8.52, 21.8], [6.65, 5.94, 22.59], [4.75, 7.66, 23.49], [2.29, 2.01, 13.64]]}, "run_times": ["search for forms and paths on the learned potential PET-MAD, 28 runs (107 to 151 atoms): 2 to 2,741 s each on 8 vCPUs (AMD EPYC, AMD EPYC 9755, Intel Xeon).", "search for forms and paths on the learned potential PET-MAD, 3 runs (149 to 151 atoms): 32 to 2,999 s each on 16 vCPUs (AMD EPYC, AMD EPYC 9755, Intel Xeon).", "r²SCAN relaxations of forms, paths and saddles in the DFT code, 69 runs (149 to 151 atoms): 119 to 1,840 s each on 16 vCPUs (AMD EPYC, Intel Xeon).", "r²SCAN single point, with a search for lower electronic states, in the DFT code, 34 runs (107 to 151 atoms): 35 to 81 s each on one H100.", "PBEsol stresses of the perfect crystal, for its lattice, in the DFT code (1 atoms): 6 s on 16 vCPUs (AMD EPYC).", "PBEsol single point, with a search for lower electronic states, in the DFT code, 10 runs (149 to 151 atoms): 29 to 35 s each on one H100.", "RPBE stresses of the perfect crystal, for its lattice, in the DFT code (1 atoms): 5 s on 16 vCPUs (AMD EPYC).", "RPBE single point, with a search for lower electronic states, in the DFT code, 10 runs (149 to 151 atoms): 29 to 40 s each on one H100.", "r²SCAN relaxations of forms, paths and saddles in the DFT code, 12 runs (149 atoms): 15 to 39 s each on one H100.", "force constants on the learned potential PET-MAD, from which DFT's optimiser starts, 10 runs (149 atoms): 50 to 71 s each on 8 vCPUs (AMD EPYC 9755).", "r²SCAN single point, with a search for lower electronic states, in the DFT code, 2 runs (108 to 150 atoms): 39 to 61 s each on one H200.", "PBEsol single point, with a search for lower electronic states, in the DFT code (150 atoms): 33 s on one H200.", "RPBE single point, with a search for lower electronic states, in the DFT code (150 atoms): 27 s on one H200.", "r²SCAN relaxations of forms, paths and saddles in the DFT code, 8 runs (107 to 108 atoms): 239 to 1,848 s each on 8 vCPUs (AMD EPYC, Intel Xeon).", "PBEsol single point, with a search for lower electronic states, in the DFT code, 5 runs (107 to 108 atoms): 139 to 743 s each on 8 vCPUs (AMD EPYC, Intel Xeon).", "RPBE single point, with a search for lower electronic states, in the DFT code, 5 runs (107 to 108 atoms): 259 to 891 s each on 8 vCPUs (AMD EPYC, Intel Xeon)."]}